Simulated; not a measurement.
{"formula": "LaNi2GaSi", "space_group": "P4/nmm", "property": "Bader charges", "method": {"name": "r²SCAN, with Bader's analysis of the density", "program": "our DFT code", "known_error": "In our tests on over 100 crystals, our DFT code's and VASP's mean charges of an element differed by 0.01 e in the median, and by about 0.3 e at most, in perchlorates, where our DFT code's match a calculation with all the electrons."}, "notes": ["Sites are numbered by element in the order of the structure's list, and are given only where an element's atoms differ by 0.05 e or more.", "A Bader charge is not an oxidation state: in a salt it's usually smaller, and in an alloy it also counts how the atoms share the space.", "Our own script averages the atoms' charges, and gives any maximum of the density on a bond between two like atoms of a non-metal or metalloid to those atoms.", "Electrons between the atoms, as in an electride, count as an atom's unless the density has a maximum there."], "structure": {"origin_choice": 2, "cell": {"a": 4.135, "c": 9.748}, "sites": [["La", "2c", 0.25, 0.25, 0.2452], ["Ni", "2a", 0.75, 0.25, 0], ["Ni", "2c", 0.25, 0.25, 0.6414], ["Ga", "2b", 0.75, 0.25, 0.5], ["Si", "2c", 0.25, 0.25, 0.8828]], "relaxed_in": "r²SCAN", "starting_structure": "a guess, made by putting other elements into a known structure and scaling its cell"}, "values": {"mean_charges_e": {"La": 1.53, "Ni": -0.61, "Ga": -0.1, "Si": -0.2}, "charges_of_unlike_sites_e": {"Ni1": -0.5, "Ni2": -0.72}, "mean_basin_volumes_Å3": {"La": 20.1, "Ni": 15.3, "Ga": 16.4, "Si": 16.3}}, "ground_state": {"method": "r²SCAN", "program": "our DFT code", "energy_above_hull_meV_per_atom": 13, "magnetic_order": "none"}, "run_times": {"this_property": ["Our DFT code, r²SCAN single point with Bader charges (10 atoms, 576 k-points): 36 s on 4 vCPUs (AMD EPYC)."]}}